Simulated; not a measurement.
{"material": "C2/c LaNbO₄(010) on F-43m SiGe(110)", "family": "junctions of semiconductors and insulators", "design": {"substrate": "SiGe", "film": "LaNbO4", "fit": 1}, "method": "One abrupt interface between two stoichiometric slabs in vacuum, at 0 K, with the film strained to the substrate. Indices are on the axes of each space group's standard setting. Each crystal was relaxed beforehand in r²SCAN+rVV10 in VASP. The learned potential PET-MAD ranked its faces and endings, and with D3 chose the arrangement, and but for magnetic metals and some other magnets set the film's thinning and inner displacements and each slab's far face, which DFT holds as they are. r²SCAN+rVV10 in our DFT code (PAW, 480 eV, dipole correction) relaxed up to 6 Å on each side of the interface, and the same atoms of each slab alone, for up to three pairs of endings. The values are those of the pair with the highest work of separation less the cost of its two cuts, which is the potential's less what the bare slabs gain in DFT. Band edges are those of the unstrained bulk crystals in HSE06, plus any spin–orbit shift from r²SCAN in VASP, lined up by the atoms' potentials in each slab's middle, and followed to the interface along any field there.", "check_against_measurements": {"summary": "The valence offsets were compared with published measurements on 103 pairs, whatever face was measured, and the conduction offsets on 40, many of them derived from measured gaps. They were 0.91 and 0.93 eV off (root mean square). Half of the valence offsets were within 0.38 eV, but 19 missed by over 1 eV, and the worst by 3.9 eV. Sorted afterwards, those with a face that is said to be made neutral by a partly filled plane, or with a warning of a field, did no better than predicting no change, and those with a gap of over 6 eV were about 1.2 eV off. The work and the dipole are unchecked. About a fifth of the library was added after this comparison: most of its magnets, ordered alloys and semimetals, every crystal of over 24 atoms, and those with Pr, Nd or a noble gas.", "properties": {"valence offset": {"bar": "missed, with a mean error in a change of 0.92 eV, against a bar of 0.35 and 1.76 for predicting no change", "least_change_taken_as_resolved": "0.95 eV"}, "conduction offset": {"bar": "missed, with a mean error in a change of 0.70 eV, against a bar of 0.35 and 1.42 for predicting no change", "least_change_taken_as_resolved": "0.95 eV"}}}, "known_limit": "Our DFT code often warns that a k-mesh, which is shifted off Γ, lacks the crystal's symmetry. For 107 bulk crystals with that warning, the HSE06 gaps were within 0.1 eV of VASP's. Its effect on the slabs is untested.", "warnings": ["Nothing tests how far the two crystals would react in time, or whether this interface could be grown. Other faces, endings or oxygen contents can give very different values."], "caution": "Some of these results are doubtful; see the notes after them.", "substrate": {"formula": "SiGe", "space_group": "F-43m", "lattice_lengths_A": [5.53, 5.53, 5.53], "face": "(110)", "cells_in_the_ending": 1, "outer_planes_before_relaxing": "SiGe, SiGe at 2.0 Å", "on_the_relaxed_bare_face": "each element's outermost atom lies at a depth of 0.0 Å for Ge and 0.8 Å for Si", "hse06_gap_eV": 1.01, "r2scan_rvv10_gap_without_spin_orbit_coupling_eV": 0.72, "spin_orbit_coupling_included": true, "bare_ionisation_energy_eV": 5.16, "bare_electron_affinity_eV": 4.15}, "film": {"formula": "LaNbO4", "space_group": "C2/c", "lattice_lengths_A": [7.321, 11.467, 5.193], "face": "(010)", "cells_in_the_ending": 1, "outer_planes_before_relaxing": "O₂, La at 0.9 Å, Nb at 1.2 Å, O₂ at 2.0 Å", "on_the_relaxed_bare_face": "each element's outermost atom lies at a depth of 0.0 Å for O, 0.9 Å for La and 1.1 Å for Nb", "note": "The lattice lengths are the unstrained crystal's, and the bare levels the strained film's.", "hse06_gap_eV": 5.26, "r2scan_rvv10_gap_without_spin_orbit_coupling_eV": 4.21, "spin_orbit_coupling_included": true, "bare_ionisation_energy_eV": 7.9, "bare_electron_affinity_eV": 2.63}, "fit": "3 cells of LaNbO₄(010) on 4 of SiGe(110), with [102] along [1-10], in 86.5 Å² and 248 atoms; the film is strained by +3.6% and −3.3% in the plane and +0.6% along its normal", "values": {"valence_offset_eV": -4.38, "conduction_offset_eV": -0.13, "work_of_separation_J_per_m2": 0.81, "shortest_distance_across_A": 1.74, "interface_dipole_eV": -1.65, "alignment": "between types I and II, as the two conduction edges are nearly level"}, "standard_errors": {}, "definitions": {"valence_offset_eV": "The film's valence edge less the substrate's.", "conduction_offset_eV": "The film's conduction edge less the substrate's.", "work_of_separation_J_per_m2": "The energy to part the interface into two relaxed slabs, with the film still strained.", "shortest_distance_across_A": "The shortest distance between an atom of the substrate and one of the film.", "interface_dipole_eV": "How far joining raises the film's levels against the substrate's, from where a common vacuum level puts them."}, "search": ["the learned potential PET-MAD, with D3's dispersion, relaxed 32 placings, and has a work of separation of 0.87 J/m² for this one", "SiGe ends, before relaxing and in one cell of its face, in SiGe, SiGe at 2.0 Å", "LaNbO₄ ends, before relaxing and in one cell of its face, in O₂, La at 0.9 Å, Nb at 1.2 Å, O₂ at 2.0 Å", "the far face of SiGe, away from the interface, is capped with hydrogen, which the count of atoms includes"], "other_endings": [], "bonding": "shortest distance across 1.74 Å (O–Si, the film's atom first); contacts within 1.17 times their covalent radii and 0.7 Å of both atoms' shortest: O–Si 3.5 per nm² at 1.74–1.76 Å, La–Ge 4.6 per nm² at 3.17–3.68 Å, La–Si 1.2 per nm² at 3.17 Å, Nb–Ge 2.3 per nm² at 3.17–3.32 Å", "structure": {"cell_A": [[-7.821, 0.0, 0.0], [-3.911, -11.061, 0.0], [0.0, 0.0, 60.48]], "symbols": "Ge Si Ge Si Ge Si Ge Si Ge Si Ge Si Ge Si Ge Si Ge Si Ge Si Ge Si Ge Si H H Ge Si Ge Si Ge Si Ge Si Ge Si Ge Si Ge Si Ge Si Ge Si Ge Si Ge Si Ge Si H H Ge Si Ge Si Ge Si Ge Si Ge Si Ge Si Ge Si Ge Si Ge Si Ge Si Ge Si Ge Si H H Ge Si Ge Si Ge Si Ge Si Ge Si Ge Si Ge Si Ge Si Ge Si Ge Si Ge Si Ge Si H H O O La Nb O O O O Nb La O O O O La Nb O O O O Nb La O O O O La Nb O O O O Nb La O O O O La Nb O O O O Nb La O O O O La Nb O O O O Nb La O O O O La Nb O O O O Nb La O O O O La Nb O O O O Nb La O O O O La Nb O O O O Nb La O O O O La Nb O O O O Nb La O O O O La Nb O O O O Nb La O O O O La Nb O O O O Nb La O O O O La Nb O O O O Nb La O O", "substrate_atoms": 104, "positions_from_the_learned_potential_A": [[-5.86, -2.78, 8.27], [-3.9, -4.13, 8.25], [-7.81, -5.53, 10.19], [-5.86, -1.38, 10.19], [-5.86, -2.76, 12.14], [-7.82, -4.15, 12.14], [-7.82, -5.53, 14.1], [-5.87, -1.38, 14.1], [-5.87, -2.77, 16.05], [-7.82, -4.15, 16.05], [-7.82, -0.0, 18.01], [-5.87, -1.38, 18.01], [-5.87, -2.77, 19.96], [-7.82, -4.15, 19.96], [-7.82, -5.53, 21.92], [-5.87, -1.38, 21.92], [-5.87, -2.77, 23.87], [-7.82, -4.15, 23.87], [-7.82, -5.49, 25.86], [-5.88, -1.42, 25.88], [-5.91, -2.71, 27.94], [-7.8, -4.21, 27.91], [-7.73, -5.47, 29.96], [-5.86, -0.96, 29.69], [-5.86, -1.89, 7.01], [-3.9, -5.01, 7.04], [-1.95, -2.78, 8.27], [-7.81, -4.13, 8.25], [-3.9, -5.53, 10.19], [-1.95, -1.38, 10.19], [-1.95, -2.76, 12.14], [-3.91, -4.15, 12.14], [-3.91, -5.53, 14.1], [-1.96, -1.38, 14.1], [-1.96, -2.77, 16.05], [-3.91, -4.15, 16.05], [-3.91, -0.0, 18.01], [-1.96, -1.38, 18.01], [-1.96, -2.77, 19.96], [-3.91, -4.15, 19.96], [-3.91, -5.53, 21.92], [-1.96, -1.38, 21.92], [-1.96, -2.77, 23.87], [-3.91, -4.15, 23.87], [-3.92, -5.48, 25.85], [-1.94, -1.45, 25.89], [-1.94, -2.82, 27.9], [-3.95, -4.1, 27.86], [-3.93, -5.84, 29.45], [-1.97, -1.22, 29.71], [-1.95, -1.89, 7.01], [-7.81, -5.01, 7.04], [-5.86, -8.31, 8.27], [-3.9, -9.66, 8.25], [-7.81, -11.06, 10.19], [-5.86, -6.91, 10.19], [-5.86, -8.29, 12.14], [-7.82, -9.68, 12.14], [-3.91, 0.0, 14.1], [-5.87, -6.91, 14.1], [-5.87, -8.3, 16.05], [-7.82, -9.68, 16.05], [-7.82, -5.53, 18.01], [-5.87, -6.91, 18.01], [-5.87, -8.3, 19.96], [-7.82, -9.68, 19.96], [-3.91, 0.0, 21.92], [-5.87, -6.91, 21.92], [-5.87, -8.3, 23.87], [-7.82, -9.68, 23.87], [-3.9, -0.08, 25.78], [-5.87, -6.86, 25.82], [-5.89, -8.33, 27.68], [-7.79, -9.72, 27.66], [-7.77, -10.76, 29.75], [-5.96, -7.11, 29.73], [-5.86, -7.42, 7.01], [-3.9, -10.54, 7.04], [-9.77, -8.31, 8.27], [-7.81, -9.66, 8.25], [-11.72, -11.06, 10.19], [-9.77, -6.91, 10.19], [-9.77, -8.29, 12.14], [-3.91, -9.68, 12.14], [0.0, 0.0, 14.1], [-9.78, -6.91, 14.1], [-9.78, -8.3, 16.05], [-3.91, -9.68, 16.05], [-3.91, -5.53, 18.01], [-9.78, -6.91, 18.01], [-9.78, -8.3, 19.96], [-3.91, -9.68, 19.96], [0.0, 0.0, 21.92], [-9.78, -6.91, 21.92], [-9.78, -8.3, 23.87], [-3.91, -9.68, 23.87], [-7.82, -0.03, 25.82], [-9.78, -6.87, 25.78], [-9.75, -8.38, 27.61], [-3.94, -9.67, 27.74], [-3.97, -10.77, 29.81], [-9.64, -6.7, 29.22], [-9.77, -7.42, 7.01], [-7.81, -10.54, 7.04], [-4.05, -2.68, 53.46], [-7.83, -3.45, 53.47], [-7.89, -1.22, 52.58], [-7.89, -4.91, 52.37], [-2.24, -1.34, 51.55], [-1.82, -4.79, 51.55], [-7.65, -2.86, 50.74], [-4.23, -10.64, 50.74], [-5.94, -10.43, 49.92], [-2.03, -3.06, 49.68], [-5.59, -1.63, 48.79], [-2.36, -0.8, 48.79], [-8.23, -2.65, 47.78], [-11.45, -10.84, 47.77], [-7.89, -4.9, 46.87], [-7.89, -1.22, 46.66], [-6.22, -1.43, 45.78], [-1.74, -0.99, 45.78], [-3.69, -2.84, 45.01], [-8.17, -3.27, 45.01], [-2.02, -3.06, 44.13], [-5.94, -10.43, 43.92], [-1.67, -1.62, 43.02], [-2.37, -4.49, 43.02], [-4.32, -2.65, 42.01], [-7.54, -3.47, 42.01], [-7.89, -1.21, 41.1], [-7.89, -4.9, 40.89], [-2.31, -1.43, 40.02], [-1.74, -4.68, 40.02], [-7.6, -2.84, 39.24], [-4.26, -10.65, 39.25], [-5.93, -10.43, 38.37], [-2.02, -3.06, 38.16], [-5.58, -1.62, 37.25], [-2.37, -0.81, 37.25], [-8.29, -2.61, 36.17], [-11.44, -10.89, 36.14], [-7.92, -4.89, 35.4], [-7.92, -1.23, 35.0], [-6.22, -1.53, 34.22], [-1.84, -1.02, 34.12], [-3.89, -2.89, 33.53], [-8.18, -3.19, 33.49], [-2.15, -3.04, 32.77], [-5.96, -10.33, 32.31], [-1.99, -1.68, 31.38], [-2.37, -4.39, 31.64], [-7.96, -6.37, 53.46], [-3.92, -7.14, 53.47], [-3.98, -4.91, 52.58], [-3.98, -8.6, 52.37], [-6.15, -5.03, 51.55], [-5.73, -8.48, 51.55], [-3.74, -6.55, 50.74], [-4.23, -3.27, 50.74], [-5.94, -3.06, 49.92], [-5.94, -6.75, 49.68], [-9.5, -5.32, 48.79], [-6.27, -4.49, 48.79], [-4.32, -6.34, 47.78], [-3.63, -3.47, 47.77], [-3.98, -8.59, 46.87], [-3.98, -4.9, 46.66], [-2.31, -5.12, 45.78], [-5.65, -4.68, 45.78], [-7.6, -6.52, 45.01], [-4.26, -6.96, 45.01], [-5.93, -6.74, 44.13], [-5.94, -3.06, 43.92], [-5.58, -5.31, 43.02], [-6.28, -8.18, 43.02], [-8.23, -6.34, 42.01], [-3.63, -7.15, 42.01], [-3.98, -4.9, 41.1], [-3.98, -8.59, 40.89], [-6.22, -5.12, 40.02], [-5.65, -8.37, 40.02], [-3.69, -6.52, 39.24], [-4.26, -3.27, 39.25], [-5.93, -3.06, 38.37], [-5.94, -6.74, 38.16], [-9.49, -5.31, 37.25], [-6.28, -4.49, 37.25], [-4.24, -6.34, 36.32], [-3.67, -3.45, 36.27], [-3.92, -8.62, 35.37], [-3.97, -4.91, 35.2], [-2.29, -4.94, 34.28], [-5.7, -4.88, 34.34], [-7.63, -6.42, 33.39], [-4.09, -6.96, 33.66], [-5.81, -6.69, 32.87], [-6.05, -3.29, 32.44], [-5.21, -5.35, 31.79], [-5.9, -7.88, 31.27], [-4.05, -10.05, 53.46], [-7.83, -10.83, 53.47], [-7.89, -8.59, 52.58], [-3.98, -1.22, 52.37], [-10.06, -8.71, 51.55], [-5.73, -1.1, 51.55], [-7.65, -10.23, 50.74], [-8.14, -6.95, 50.74], [-9.85, -6.74, 49.92], [-9.85, -10.43, 49.68], [-5.59, -9.01, 48.79], [-10.18, -8.17, 48.79], [-8.23, -10.03, 47.78], [-7.54, -7.15, 47.77], [-3.98, -1.21, 46.87], [-7.89, -8.59, 46.66], [-6.22, -8.81, 45.78], [-9.56, -8.37, 45.78], [-3.69, -10.21, 45.01], [-8.17, -10.65, 45.01], [-9.84, -10.43, 44.13], [-9.85, -6.74, 43.92], [-9.49, -9.0, 43.02], [-6.28, -0.81, 43.02], [-4.32, -10.03, 42.01], [-7.54, -10.84, 42.01], [-7.89, -8.59, 41.1], [-3.98, -1.22, 40.89], [-10.13, -8.81, 40.02], [-5.65, -0.99, 40.02], [-7.6, -10.21, 39.24], [-8.17, -6.96, 39.25], [-9.84, -6.74, 38.37], [-9.85, -10.43, 38.16], [-5.58, -9.0, 37.25], [-10.19, -8.18, 37.25], [-8.22, -9.99, 36.19], [-7.44, -7.14, 36.19], [-4.05, -1.2, 35.32], [-7.88, -8.55, 35.09], [-6.19, -8.65, 34.06], [-9.54, -8.13, 34.41], [-3.69, -10.39, 33.4], [-8.23, -10.54, 33.39], [-9.88, -10.53, 32.42], [-9.83, -6.63, 32.41], [-9.8, -8.89, 31.72], [-5.85, -1.24, 31.41]], "relaxed_positions_A": [[-5.86, -2.78, 8.27], [-3.9, -4.13, 8.25], [-7.81, -5.53, 10.19], [-5.86, -1.38, 10.19], [-5.86, -2.76, 12.14], [-7.82, -4.15, 12.14], [-7.82, -5.53, 14.1], [-5.87, -1.38, 14.1], [-5.87, -2.77, 16.05], [-7.82, -4.15, 16.05], [-7.82, 0.0, 18.01], [-5.87, -1.38, 18.01], [-5.87, -2.77, 19.96], [-7.82, -4.15, 19.96], [-7.82, -5.53, 21.92], [-5.87, -1.38, 21.92], [-5.87, -2.77, 23.87], [-7.82, -4.15, 23.87], [-7.83, -5.49, 25.85], [-5.88, -1.4, 25.86], [-5.91, -2.69, 27.92], [-7.79, -4.18, 27.89], [-7.72, -5.43, 29.94], [-5.87, -0.97, 29.66], [-5.86, -1.89, 7.01], [-3.9, -5.01, 7.04], [-1.95, -2.78, 8.27], [-7.81, -4.13, 8.25], [-3.9, -5.53, 10.19], [-1.95, -1.38, 10.19], [-1.95, -2.76, 12.14], [-3.91, -4.15, 12.14], [-3.91, -5.53, 14.1], [-1.96, -1.38, 14.1], [-1.96, -2.77, 16.05], [-3.91, -4.15, 16.05], [-3.91, 0.0, 18.01], [-1.96, -1.38, 18.01], [-1.96, -2.77, 19.96], [-3.91, -4.15, 19.96], [-3.91, -5.53, 21.92], [-1.96, -1.38, 21.92], [-1.96, -2.77, 23.87], [-3.91, -4.15, 23.87], [-3.92, -5.47, 25.88], [-1.94, -1.44, 25.87], [-1.92, -2.79, 27.9], [-3.95, -4.05, 27.88], [-3.94, -5.86, 29.38], [-1.96, -1.18, 29.69], [-1.95, -1.89, 7.01], [-7.81, -5.01, 7.04], [-5.86, -8.31, 8.27], [-3.9, -9.66, 8.25], [-7.81, -11.06, 10.19], [-5.86, -6.91, 10.19], [-5.86, -8.29, 12.14], [-7.82, -9.68, 12.14], [-3.91, 0.0, 14.1], [-5.87, -6.91, 14.1], [-5.87, -8.3, 16.05], [-7.82, -9.68, 16.05], [-7.82, -5.53, 18.01], [-5.87, -6.91, 18.01], [-5.87, -8.3, 19.96], [-7.82, -9.68, 19.96], [-3.91, 0.0, 21.92], [-5.87, -6.91, 21.92], [-5.87, -8.3, 23.87], [-7.82, -9.68, 23.87], [-3.9, -0.08, 25.77], [-5.87, -6.86, 25.81], [-5.92, -8.34, 27.66], [-7.8, -9.74, 27.65], [-7.78, -10.76, 29.76], [-5.98, -7.09, 29.67], [-5.86, -7.42, 7.01], [-3.9, -10.54, 7.04], [-9.77, -8.31, 8.27], [-7.81, -9.66, 8.25], [-11.72, -11.06, 10.19], [-9.77, -6.91, 10.19], [-9.77, -8.29, 12.14], [-3.91, -9.68, 12.14], [0.0, 0.0, 14.1], [-9.78, -6.91, 14.1], [-9.78, -8.3, 16.05], [-3.91, -9.68, 16.05], [-3.91, -5.53, 18.01], [-9.78, -6.91, 18.01], [-9.78, -8.3, 19.96], [-3.91, -9.68, 19.96], [0.0, 0.0, 21.92], [-9.78, -6.91, 21.92], [-9.78, -8.3, 23.87], [-3.91, -9.68, 23.87], [-7.83, -0.02, 25.82], [-9.79, -6.87, 25.81], [-9.76, -8.4, 27.64], [-3.96, -9.65, 27.72], [-3.95, -10.75, 29.8], [-9.65, -6.7, 29.22], [-9.77, -7.42, 7.01], [-7.81, -10.54, 7.04], [-4.05, -2.69, 53.45], [-7.83, -3.46, 53.45], [-7.89, -1.23, 52.57], [-7.89, -4.92, 52.36], [-2.23, -1.35, 51.54], [-1.81, -4.8, 51.54], [-7.65, -2.87, 50.73], [-4.23, -10.65, 50.73], [-5.94, -10.44, 49.91], [-2.02, -3.07, 49.67], [-5.59, -1.64, 48.78], [-2.36, -0.81, 48.78], [-8.23, -2.66, 47.77], [-11.45, -10.85, 47.76], [-7.89, -4.91, 46.86], [-7.89, -1.23, 46.65], [-6.22, -1.44, 45.77], [-1.74, -1.0, 45.77], [-3.69, -2.85, 45.0], [-8.17, -3.28, 45.0], [-2.02, -3.07, 44.12], [-5.93, -10.44, 43.91], [-1.67, -1.63, 43.01], [-2.36, -4.5, 43.01], [-4.32, -2.66, 42.0], [-7.54, -3.48, 42.0], [-7.89, -1.22, 41.09], [-7.89, -4.91, 40.88], [-2.31, -1.44, 40.01], [-1.74, -4.69, 40.01], [-7.6, -2.85, 39.23], [-4.26, -10.66, 39.24], [-5.93, -10.44, 38.36], [-2.02, -3.07, 38.15], [-5.58, -1.63, 37.24], [-2.36, -0.82, 37.24], [-8.28, -2.64, 36.2], [-11.45, -10.9, 36.16], [-7.92, -4.9, 35.36], [-7.92, -1.26, 35.02], [-6.24, -1.6, 34.27], [-1.81, -1.02, 34.13], [-3.87, -2.89, 33.51], [-8.19, -3.22, 33.47], [-2.14, -3.05, 32.72], [-5.95, -10.33, 32.31], [-1.98, -1.69, 31.36], [-2.38, -4.38, 31.59], [-7.96, -6.38, 53.45], [-3.92, -7.15, 53.45], [-3.98, -4.92, 52.57], [-3.98, -8.61, 52.36], [-6.15, -5.04, 51.54], [-5.73, -8.49, 51.54], [-3.74, -6.56, 50.73], [-4.23, -3.28, 50.73], [-5.94, -3.07, 49.91], [-5.94, -6.76, 49.67], [-9.5, -5.33, 48.78], [-6.27, -4.5, 48.78], [-4.32, -6.35, 47.77], [-3.63, -3.48, 47.76], [-3.98, -8.6, 46.86], [-3.98, -4.91, 46.65], [-2.31, -5.13, 45.77], [-5.65, -4.69, 45.77], [-7.6, -6.53, 45.0], [-4.26, -6.97, 45.0], [-5.93, -6.75, 44.12], [-5.93, -3.07, 43.91], [-5.58, -5.32, 43.01], [-6.28, -8.19, 43.01], [-8.23, -6.35, 42.0], [-3.63, -7.16, 42.0], [-3.98, -4.91, 41.09], [-3.98, -8.6, 40.88], [-6.22, -5.13, 40.01], [-5.65, -8.38, 40.01], [-3.69, -6.53, 39.23], [-4.26, -3.28, 39.24], [-5.93, -3.07, 38.36], [-5.93, -6.75, 38.15], [-9.49, -5.32, 37.24], [-6.28, -4.5, 37.24], [-4.23, -6.36, 36.32], [-3.69, -3.45, 36.28], [-3.91, -8.64, 35.33], [-3.97, -4.92, 35.2], [-2.31, -4.95, 34.27], [-5.67, -4.88, 34.34], [-7.59, -6.47, 33.41], [-4.09, -6.98, 33.61], [-5.79, -6.7, 32.79], [-6.05, -3.29, 32.43], [-5.2, -5.34, 31.76], [-5.89, -7.89, 31.22], [-4.05, -10.06, 53.45], [-7.83, -10.84, 53.45], [-7.89, -8.6, 52.57], [-3.98, -1.23, 52.36], [-10.06, -8.72, 51.54], [-5.73, -1.11, 51.54], [-7.65, -10.24, 50.73], [-8.14, -6.96, 50.73], [-9.85, -6.75, 49.91], [-9.85, -10.44, 49.67], [-5.59, -9.02, 48.78], [-10.18, -8.18, 48.78], [-8.23, -10.04, 47.77], [-7.54, -7.16, 47.76], [-3.98, -1.22, 46.86], [-7.89, -8.6, 46.65], [-6.22, -8.82, 45.77], [-9.56, -8.38, 45.77], [-3.69, -10.22, 45.0], [-8.17, -10.66, 45.0], [-9.84, -10.44, 44.12], [-9.85, -6.75, 43.91], [-9.49, -9.01, 43.01], [-6.28, -0.82, 43.01], [-4.32, -10.04, 42.0], [-7.54, -10.85, 42.0], [-7.89, -8.6, 41.09], [-3.98, -1.23, 40.88], [-10.13, -8.82, 40.01], [-5.65, -1.0, 40.01], [-7.6, -10.22, 39.23], [-8.17, -6.97, 39.24], [-9.84, -6.75, 38.36], [-9.85, -10.44, 38.15], [-5.58, -9.01, 37.24], [-10.19, -8.19, 37.24], [-8.21, -10.0, 36.18], [-7.47, -7.15, 36.22], [-4.05, -1.2, 35.28], [-7.87, -8.55, 35.09], [-6.18, -8.69, 34.08], [-9.52, -8.15, 34.39], [-3.64, -10.39, 33.37], [-8.26, -10.55, 33.36], [-9.87, -10.48, 32.32], [-9.79, -6.61, 32.38], [-9.79, -8.84, 31.64], [-5.88, -1.26, 31.38]], "largest_force_eV_per_A": 0.068}, "notes_on_the_results": {"warnings": ["Alone, the slab of SiGe has states deep in its gap, as a face that isn't fully reconstructed does. Its bare levels, the dipole and the work may therefore be far from a real surface's, and so may the line-up where the crystals hardly bond."]}, "run_times": ["structure search with the learned potential PET-MAD and D3 (248 atoms): 482 s on 16 vCPUs (AMD EPYC).", "r²SCAN+rVV10 potentials and edges of a bulk crystal in our DFT code, 2 runs (2 to 12 atoms): 3 to 7 s each on 16 vCPUs (AMD EPYC).", "HSE06 band edges of a bulk crystal in our DFT code, 2 runs (2 to 12 atoms): 4 to 18 s each on 16 vCPUs (AMD EPYC, Intel Xeon).", "r²SCAN+rVV10 relaxation of a slab in our DFT code, 3 runs (104 to 248 atoms): 95 to 604 s each on 16 vCPUs (AMD EPYC).", "r²SCAN+rVV10 single point of a slab in our DFT code (248 atoms): 145 s on 60 vCPUs (AMD EPYC).", "r²SCAN+rVV10 single point of a slab in our DFT code, 2 runs (104 to 144 atoms): 52 to 82 s each on 16 vCPUs (AMD EPYC)."]}